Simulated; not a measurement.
{"property": "local vibrational modes of a defect", "host": "monoclinic ZrO₂", "formula": "ZrO2", "defect": "Nb on a site of Zr paired with an interstitial H", "symbol": "Nb_Zr–H_i", "charge": "-1", "space_group_of_the_host": "P2_1/c", "series": ["Local modes of an interstitial H paired with another defect, in monoclinic ZrO₂", "Local modes of Nb_Zr–H_i in monoclinic ZrO₂, by charge", "Local modes of Nb_Zr–H_i(-1) across hosts"], "method": "Every value is calculated by DFT, and not measured, in the plane-wave PAW program VASP 6.6.1, and is in the meta-GGA r²SCAN unless it's under another method's name. The cell has 72 sites, on the lattice of r²SCAN in our DFT code, with one mean-value k-point, a cutoff of 500 eV and the PAW files H_GW, Nb_sv_GW, O_GW_new and Zr_sv_GW. Its charge has a uniform background, and its forces no correction for that. Each run began with a rough one in PBEsol, from neutral atoms, whose mismatch in charge can set off a BRMIX warning there. The form and spin that it starts from were the lowest at this charge in HSE06, in a search of many sites, shapes and spins in our DFT code, on an earlier build, in which this charge is stable for some Fermi levels. That leaves out states whose carrier spreads into the host's bands. Such a search misses a lower form in about 4% of cases. r²SCAN relaxed that start, and moved the light atom (H#1) by ±0.02 Å along three axes. The other force constants began as the perfect supercell's in r²SCAN, with guessed springs for new bonds. Those that a local mode needs were then calculated, by further moves along it, until at least 95% of it lay along calculated moves. That analysis is by our own code. To compare methods, the screened hybrid HSE06 and the GGAs PBEsol and RPBE were each set to relax the defect in that cell, and to move it there along the highest of those modes, up to three (only the highest of a degenerate set), allowing for a small change in their shape. All keep that one lattice. Each method's own would change its values. There is no dispersion term, spin–orbit coupling, temperature or zero-point expansion of the lattice.", "lab_check": "For modes of H, r²SCAN passed a check against 43 measured lines, mostly stretches, in Si, Ge, III–V and II–VI compounds and oxides. Taking the anharmonic fundamental where one is given, it was 3.3% off on average and 12% at worst, and its changes between defects in one host were 15% off, with the right sign in all 61 that were over 3%. Ten of those stretches have only a harmonic value, which was 5% too high on average. With the same anharmonic shifts, HSE06 was about 4% off (mostly too high), PBEsol 6% (mostly too low) and RPBE 3%. Over both H and heavier atoms, 45 isotope shifts were 4.6% off. Most of the measured lines were read in abstracts, reviews and tables, and no mode in a gap of the host's bands was among them.", "known_error": "In 95 defects in oxides, nitrides and other crystals with wide gaps, a cell of about twice this size changed local modes by 0.5% on average and 2.6% at most, but for one that relaxed otherwise. A 2×2×2 k-mesh changed those of about 120 defects by 0.2% on average and 3% at most. Harder PAW files at 950 eV changed 115 defects' modes by 0.5% on average and 7% at most. Moving every atom changed three defects' by at most 0.2%. A mode near a band's edge can count as local in one cell and not in another, and one can be missed if it's weakly localised, above all in a gap, or if it lies mostly on a displaced neighbour. Under 1,000 cm⁻¹ HSE06's values, which come from its forces, are now and then rough. ", "definitions": "A local mode here lies outside the perfect crystal's phonon bands (over 1% above their top, or in a gap and 2.5% clear of them), and has at least 30% of its kinetic energy on the light atoms and their neighbours. The defect's other atoms may have modes of their own, which are given apart, and only where they were calculated and lie over 2% above the bands. The point group is that of the atoms within about 3 Å of the defect, to 0.05 Å. Modes that it makes degenerate are given as one, at their mean, since the cell's shape and its k-points can split them, and can lower the point group too. Wavenumbers are harmonic unless they're called anharmonic, and are for each element's commonest isotope. Whether a mode shows in infrared absorption or Raman scattering isn't calculated. A light atom's force constants and own wavenumbers are with every other atom held, along its three principal axes, and aren't lines of a spectrum. Its quartiles are those of the wavenumbers among which its kinetic energy along that axis is shared once all atoms move. Inside the host's bands these are rough, since they rest mostly on the perfect crystal's force constants, and are no sharp lines. A small v is a vacancy.", "structure_in_r²SCAN": {"shape": "One Nb lies on a 7-fold site of Zr, with 1 H at 1.78 Å and 7 O at 2.08 to 2.31 Å. One H lies between the sites, with 1 Nb at 1.78 Å, 6 O at 2.14 to 2.53 Å and 1 Zr at 2.25 Å. Those two atoms are 1.78 Å apart.", "point_group": "C1", "atoms_Å": {"H#1": "0.000 0.000 0.000", "Nb#2": "0.718 -0.002 -1.626", "O#3": "-0.357 -1.757 -1.175", "O#4": "1.459 1.566 -0.303", "O#5": "-1.043 -0.792 1.776", "Zr#6": "0.256 -2.076 0.831", "O#7": "1.992 -1.072 -0.096"}, "largest_force_left_eV/Å": 0.009}, "electrons_in_r²SCAN": {"net_spin_μB": 1, "moments_in_the_atoms'_spheres_μB": {"Nb#2": 0.7}, "least_gap_within_one_spin_at_the_k_point_eV": 1.03, "energies_of_other_net_spins_above_it_unrelaxed_eV": {"3 μB": 3.53}}, "top_of_the_host's_phonon_bands_in_r²SCAN": "806 cm⁻¹, from the force constants of a perfect cell of 144 sites. Those lack the long-range field of the longest longitudinal optical waves, which may lie higher, or in a gap. Without that field a gap among the optical bands can also close, and a mode in it then isn't listed.", "local_modes": [{"r²SCAN_wavenumber_cm⁻¹": 1732, "degeneracy": 1, "lies": "115% above the host's phonon bands", "motion": "It mainly stretches Nb#2–H#1.", "shares_of_its_kinetic_energy": {"H#1": 0.98}, "moves_for_a_longest_of_1": {"H#1": "-0.53 0.04 0.85"}, "changes_of_bonds_with_those_moves": {"H#1–Nb#2": 1.0, "H#1–O#3": 0.41, "H#1–O#4": 0.44, "H#1–O#5": -0.93, "H#1–Zr#6": -0.22}, "isotopes_in_r²SCAN": [{"change": "D in place of H at H#1", "wavenumber_cm⁻¹": 1235, "shift_cm⁻¹": -497.3, "ratio_of_H's_to_D's": 1.403}], "by_method_cm⁻¹": {"r²SCAN": 1732, "HSE06": 1747, "PBEsol": 1622, "RPBE": 1671}, "methods'_range_as_%_of_their_mean": 7.4}, {"r²SCAN_wavenumber_cm⁻¹": 1223, "degeneracy": 1, "lies": "52% above the host's phonon bands", "shares_of_its_kinetic_energy": {"H#1": 0.95, "O#3": 0.03}, "moves_for_a_longest_of_1": {"H#1": "0.34 0.92 0.17"}, "changes_of_bonds_with_those_moves": {"H#1–O#3": 0.95, "H#1–O#4": -0.91, "H#1–O#5": 0.36, "H#1–Zr#6": 0.75}, "isotopes_in_r²SCAN": [{"change": "D in place of H at H#1", "wavenumber_cm⁻¹": 890, "shift_cm⁻¹": -333.1, "ratio_of_H's_to_D's": 1.374}], "by_method_cm⁻¹": {"r²SCAN": 1223, "HSE06": 1230, "PBEsol": 1175, "RPBE": 1194}, "methods'_range_as_%_of_their_mean": 4.6}, {"r²SCAN_wavenumber_cm⁻¹": 957, "degeneracy": 1, "lies": "19% above the host's phonon bands", "shares_of_its_kinetic_energy": {"H#1": 0.86, "O#7": 0.09}, "moves_for_a_longest_of_1": {"H#1": "-0.79 0.38 -0.49", "O#7": "0.06 -0.04 -0.03"}, "changes_of_bonds_with_those_moves": {"H#1–Nb#2": -0.13, "H#1–O#4": 0.2, "H#1–O#5": 0.17, "H#1–Zr#6": 0.62}, "isotopes_in_r²SCAN": [{"change": "D in place of H at H#1", "no_value": "It then mixes with other modes, or no longer counts as local."}, {"change": "¹⁸O in place of ¹⁶O at O#7", "wavenumber_cm⁻¹": 953, "shift_cm⁻¹": -4.6}], "by_method_cm⁻¹": {"r²SCAN": 957, "HSE06": 957, "PBEsol": 924, "RPBE": 946}, "methods'_range_as_%_of_their_mean": 3.6}], "light_atoms_in_r²SCAN": [{"atom": "H#1", "neighbours_Å": {"Nb#2": 1.778, "O#3": 2.143, "O#4": 2.161, "O#5": 2.207, "Zr#6": 2.251}, "principal_axes": [{"axis": "-0.53 0.04 0.85", "force_constant_eV/Å²": 11.0, "own_wavenumber_cm⁻¹": 1720, "quartiles_cm⁻¹": [1730, 1730, 1730]}, {"axis": "0.35 0.92 0.17", "force_constant_eV/Å²": 5.32, "own_wavenumber_cm⁻¹": 1199, "quartiles_cm⁻¹": [1220, 1220, 1220]}, {"axis": "-0.77 0.39 -0.50", "force_constant_eV/Å²": 3.03, "own_wavenumber_cm⁻¹": 904, "quartiles_cm⁻¹": [960, 960, 960]}], "harmonic_zero_point_energy_saved_by_D_meV": 68}], "bonds_by_method_Å": {"H#1–Nb#2": {"r²SCAN": 1.778, "HSE06": 1.771, "PBEsol": 1.802, "RPBE": 1.792}}, "host_crystal": {"primitive_cell_Å": ["5.1534 0.0000 -0.0098", "0.0000 5.2249 0.0000", "-0.8617 0.0000 5.2606"], "supercell_matrices": {"72 sites": [[-1, 1, 1], [-1, -1, 1], [1, 0, 2]]}}, "run_times": ["r²SCAN relaxation, force constants and local modes, in VASP, in the small cell (73 atoms): 5,252 s on 16 vCPUs (AMD EPYC).", "HSE06 relaxation and displacements, in VASP, in the small cell (73 atoms): 16,375 s on 32 vCPUs (AMD EPYC).", "PBEsol relaxation and displacements, in VASP, in the small cell (73 atoms): 1,376 s on 16 vCPUs (AMD EPYC).", "RPBE relaxation and displacements, in VASP, in the small cell (73 atoms): 1,993 s on 16 vCPUs (AMD EPYC).", "r²SCAN single point at another spin, in VASP, in the small cell (73 atoms): 207 s on 16 vCPUs (Intel Xeon)."]}